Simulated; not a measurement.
{"formula": "RaSiO2(OH)2", "space_group": "P2_1/c", "property": "orbital make-up of the electronic states", "method": {"name": "r²SCAN, with Löwdin's projections of the states", "program": "our DFT code", "known_error": "In our tests on 61 crystals, our DFT code and VASP agreed within 0.05 eV on a centre and 1 point on a share nine times in ten, but another choice of orbitals often changes a share by 10 to 60% of itself, and typically moves a centre by 0.1 eV, or by 0.3 for an early metal's d and 0.7 for a metal's p."}, "notes": ["Our DFT code projects the states on free atoms' orbitals, made orthogonal by Löwdin's method, and our own script averages over energy, so counts and shares are approximate.", "A shell's centre is the mean energy of the middle 80% of its filled states, over all its element's atoms, and its marks are the means around their 10% and 90% points. Its count includes its share of the bonds, so a formally empty shell has one too.", "What a shell has below the lowest energy that is counted, as in the 2s bands of N, O and F, is left out, so its count can be short.", "Energies are from the valence-band top, and states are counted down to −12 eV. A shell may have gaps between its marks, so its centre is a mean and needn't be a level. Weight in a distant band can pull a mark far out, and the centre too.", "The shares of the highest filled and the lowest empty state are means over any states that are degenerate with them. Those within 0.3 eV can differ, since a flatter band nearby can outweigh that state.", "The empty d shell of Ra is projected on for the shares, and not for the counts.", "The d shell of Ra is wide enough to take in part of the neighbours' states, so its weight in the filled states can be too high.", "The values leave out spin–orbit coupling.", "The remaining notes are on the crystal's structure and ground state.", "Nearly all the compounds of Ra from which the hull is built are copies of like elements' compounds, so a missing competing phase is likelier than usual.", "The gap in r²SCAN is typically 20 to 30% too narrow, by our tests."], "caution": "Some of these results are doubtful; see the notes after them.", "values": {"filled_shells": {"H 1s": {"electrons_per_atom": 0.3, "centre_eV": -6.81, "lower_mark_eV": -8.0, "upper_mark_eV": -4.0}, "Si 3p": {"electrons_per_atom": 1.0, "centre_eV": -3.85, "lower_mark_eV": -7.4, "upper_mark_eV": -1.3}, "O 2p": {"electrons_per_atom": 5.2, "centre_eV": -2.39, "lower_mark_eV": -6.6, "upper_mark_eV": -0.4}}, "shares_within_0.3_eV_of_the_valence_band_top_percent": {"O 2p": 94, "Ra 6d": 2, "the rest": 3}, "shares_within_0.3_eV_of_the_conduction_band_bottom_percent": {"H 1s": 12, "O 2p": 4, "Ra 6d": 2, "the rest": 81}, "shares_of_the_highest_filled_state_percent": {"O 2p": 95, "Ra 6d": 2, "the rest": 3}, "shares_of_the_lowest_empty_state_percent": {"H 1s": 12, "O 2p": 2, "Ra 6d": 2, "the rest": 84}}, "structure": {"cell": {"a": 7.382, "b": 7.715, "c": 8.856, "beta": 124.39}, "sites": [["Ra", "4e", 0.161, 0.1715, 0.2473], ["H", "4e", 0.3552, 0.5566, 0.4746], ["H", "4e", 0.3685, 0.4569, 0.108], ["Si", "4e", 0.3116, 0.694, 0.2263], ["O", "4e", 0.1119, 0.6726, 0.6341], ["O", "4e", 0.2688, 0.5435, 0.3436], ["O", "4e", 0.2932, 0.5742, 0.0625], ["O", "4e", 0.4442, 0.2317, 0.6412]], "relaxed_in": "r²SCAN", "starting_structure": "a guess, made by putting other elements into another crystal's structure, with its cell estimated from like compounds, by learned potentials and a fit to DFT's volumes"}, "ground_state": {"method": "r²SCAN", "program": "our DFT code", "energy_above_hull_meV_per_atom": 8, "magnetic_order": "none"}, "notes_on_the_results": {"notes": ["The rest of the states lies in shells that aren't named, such as most elements' outer s, or in no orbital, as between the atoms. At the conduction-band bottom it is so large that the named shells are a poor description. Most metals' empty p shells aren't projected on, so their neighbours' counts and shares take in part of that weight.", "The remaining notes are on the crystal's structure and ground state.", "The crystal's relaxation moved far from the starting structure."]}, "run_times": {"this_property": ["Our DFT code, r²SCAN single point with density of states, 2 runs (32 atoms, 4×4×4 k-mesh, 448-point k-mesh for the density of states): 99 s each on 16 vCPUs (Intel Xeon).", "Of these, the runs added for the analysis of the shells (methods run: r²SCAN) used 26 vCPU-minutes.", "Of these, the runs added for the analysis of the band edges (methods run: r²SCAN) used 26 vCPU-minutes.", "A calculation may also rest on runs that weren't added for it."]}}